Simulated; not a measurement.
{"material": "Fm-3m TbAs(100) on P4/nmm ThOS(001)", "family": "metals on semiconductors and insulators", "design": {"substrate": "ThOS", "film": "TbAs", "fit": 1}, "method": "One abrupt interface between two stoichiometric slabs in vacuum, at 0 K, with the film strained to the substrate. Indices are on the axes of each space group's standard setting. Each crystal was relaxed beforehand in r²SCAN+rVV10 in VASP. The learned potential PET-MAD ranked its faces and endings, and with D3 chose the arrangement, and but for magnetic metals and some other magnets set the film's thinning and inner displacements and each slab's far face, which DFT holds as they are. r²SCAN+rVV10 in our DFT code (PAW, 480 eV, dipole correction) relaxed up to 6 Å on each side of the interface, and the same atoms of each slab alone, for up to three pairs of endings. The values are those of the pair with the highest work of separation less the cost of its two cuts, which is the potential's less what the bare slabs gain in DFT. Band edges are those of the unstrained bulk crystals in HSE06, plus any spin–orbit shift from r²SCAN in VASP, lined up by the atoms' potentials in each slab's middle, and followed to the interface along any field there.", "check_against_measurements": {"summary": "The barriers were compared with published measurements on 249 pairs, whatever face was measured and with a pair's two barriers related by its measured gap, and were 0.45 eV off for electrons and 0.53 for holes (root mean square), with the largest misses on wide gaps. Their differences between two substrates under one metal beat predicting none, though for electrons only narrowly without the gaps of over 5 eV, but those between two metals on one substrate didn't: they were 0.44 eV off against 0.38, though 70% of those measured at 0.2 eV or more had the right sign. The works were compared with those of 62 pairs, mostly from liquid drops on ceramics or glass and then raised by 28% (the median by which the solid metals' calculated surface energies exceed their liquids' measured surface tensions), and were 0.76 J/m² too high on average, most of all on nitrides, SiC and diamond, and their differences were worse than predicting none (1.04 against 0.54 J/m²). The dipole is unchecked. Where two metals' barriers were calculated to differ by 0.65 eV or more, the measured difference was typically a third of that, so a ranking of metals is the calculation's, and may not hold in real contacts. The 25 electron barriers that were calculated at 0.6 eV or less, with 1.5 eV or more for holes, were 0.5 eV too low on average. About a fifth of the library was added after this comparison: most of its magnets, ordered alloys and semimetals, every crystal of over 24 atoms, and those with Pr, Nd or a noble gas. Eleven electron barriers with those metals, seven of them Cr's, were then 0.77 eV off, or 0.43 without Cr on BN, which was 2.2 eV too low. Three more were stopped unfinished.", "properties": {"electron barrier": {"bar": "missed, with an error in a change of substrate of 0.63 eV, against a bar of 0.40 and 1.31 for predicting no change", "least_change_taken_as_resolved": "0.65 eV"}, "hole barrier": {"bar": "missed, with an error in a change of substrate of 0.80 eV, against a bar of 0.40 and 1.71 for predicting no change", "least_change_taken_as_resolved": "0.8 eV"}}, "failed": {"a barrier's change between two metals on one substrate": "an error of 0.44 eV, against a bar of 0.40 and 0.38 for predicting no change", "work of separation": "an error in a change of 1.04 J/m², against a bar of 0.45 and 0.54 for predicting no change"}}, "known_limit": "Against measurements of liquid metals on crystals with a gap, this method's works of separation did worse than predicting no change. They are those of ideal, clean faces, and can be many times the measured ones, above all on diamond, SiC and nitrides. Where our DFT code holds a lanthanide's 4f shell in the core, it uses pslibrary's PAW files with an added f projector. That projector was set by agreement with VASP, so a repeat in VASP isn't wholly independent.", "warnings": ["The 4f electrons of Tb are held in the core, as for a trivalent atom, by pslibrary's PAW files with an added f projector that was set by agreement with VASP.", "Nothing tests how far the two crystals would react in time, or whether this interface could be grown. Other faces, endings or oxygen contents can give very different values."], "caution": "Some of these results are doubtful; see the notes after them.", "substrate": {"formula": "ThOS", "space_group": "P4/nmm", "lattice_lengths_A": [3.967, 3.967, 6.753], "face": "(001)", "cells_in_the_ending": 1, "outer_planes_before_relaxing": "S, Th at 1.1 Å, O₂ at 2.4 Å", "on_the_relaxed_bare_face": "each element's outermost atom lies at a depth of 0.0 Å for S, 1.2 Å for Th and 2.5 Å for O", "hse06_gap_eV": 1.85, "r2scan_rvv10_gap_without_spin_orbit_coupling_eV": 1.46, "spin_orbit_coupling_included": true, "bare_ionisation_energy_eV": 6.82, "bare_electron_affinity_eV": 4.97}, "film": {"formula": "TbAs", "space_group": "Fm-3m", "lattice_lengths_A": [5.824, 5.824, 5.824], "face": "(100)", "cells_in_the_ending": 1, "outer_planes_before_relaxing": "TbAs, TbAs at 2.9 Å", "on_the_relaxed_bare_face": "each element's outermost atom lies at a depth of 0.0 Å for As and 0.2 Å for Tb", "note": "The lattice lengths are the unstrained crystal's, and the bare levels the strained film's.", "bare_work_function_eV": 3.98}, "fit": "1 cell of TbAs(100) on 1 of ThOS(001), with [01-1] along [100], in 15.7 Å² and 32 atoms; the film is strained by −3.7% and −3.7% in the plane and +1.0% along its normal", "values": {"electron_barrier_eV": 0.04, "hole_barrier_eV": 1.81, "work_of_separation_J_per_m2": 1.36, "shortest_distance_across_A": 2.69, "interface_dipole_eV": -1.03}, "standard_errors": {"electron_barrier_eV": 0.2, "hole_barrier_eV": 0.2, "interface_dipole_eV": 0.2}, "definitions": {"electron_barrier_eV": "The substrate's conduction edge less the Fermi level.", "hole_barrier_eV": "The Fermi level less the substrate's valence edge.", "work_of_separation_J_per_m2": "The energy to part the interface into two relaxed slabs, with the film still strained.", "shortest_distance_across_A": "The shortest distance between an atom of the substrate and one of the film.", "interface_dipole_eV": "How far joining raises the film's levels against the substrate's, from where a common vacuum level puts them.", "standard_errors": "Rough allowances for tied endings, a field in a slab, charge in r²SCAN's bands or a semimetal's gap on the k-mesh. They aren't statistical, and leave out the method's own error."}, "search": ["the learned potential PET-MAD, with D3's dispersion, relaxed 32 placings, and has a work of separation of 1.35 J/m² for this one", "ThOS ends, before relaxing and in one cell of its face, in S, Th at 1.1 Å, O₂ at 2.4 Å", "TbAs ends, before relaxing and in one cell of its face, in TbAs, TbAs at 2.9 Å", "the potential has no spin, and was given Y in place of Tb"], "other_endings": [], "bonding": "shortest distance across 2.69 Å (Tb–S, the film's atom first); contacts within 1.17 times their covalent radii and 0.7 Å of both atoms' shortest: Tb–S 6.4 per nm² at 2.69 Å, As–Th 6.4 per nm² at 3.52 Å", "structure": {"cell_A": [[3.967, 0.0, 0.0], [0.0, 3.967, 0.0], [0.0, 0.0, 50.4]], "symbols": "S Th O O Th S S Th O O Th S S Th O O Th S S Th O O Th S Tb As Tb As Tb As Tb As", "substrate_atoms": 24, "positions_from_the_learned_potential_A": [[1.98, 0.0, 6.93], [3.97, 1.98, 8.05], [0.0, 0.0, 9.38], [1.99, 1.98, 9.39], [1.98, 0.0, 10.73], [0.0, 1.98, 11.81], [1.98, 0.0, 13.69], [0.0, 1.98, 14.78], [0.0, 0.0, 16.13], [1.98, 1.98, 16.13], [1.98, 0.0, 17.48], [0.0, 1.98, 18.57], [1.98, 0.0, 20.44], [0.0, 1.98, 21.53], [0.0, 0.0, 22.88], [1.98, 1.98, 22.88], [1.98, 0.0, 24.23], [0.0, 1.98, 25.32], [1.98, 0.0, 27.2], [0.0, 1.98, 28.25], [0.0, 3.97, 29.62], [1.99, 1.98, 29.62], [1.99, 0.0, 30.94], [0.0, 1.99, 31.97], [1.99, 3.96, 43.31], [0.01, 1.98, 43.47], [0.01, 1.98, 40.49], [1.99, 3.96, 40.46], [1.99, 3.97, 37.52], [0.0, 1.98, 37.59], [0.0, 1.98, 34.67], [1.98, 0.0, 34.59]], "relaxed_positions_A": [[1.98, 0.0, 6.93], [3.97, 1.98, 8.05], [0.0, 0.0, 9.38], [1.99, 1.98, 9.39], [1.98, 0.0, 10.73], [0.0, 1.98, 11.81], [1.98, 0.0, 13.69], [0.0, 1.98, 14.78], [0.0, 0.0, 16.13], [1.98, 1.98, 16.13], [1.98, 0.0, 17.48], [0.0, 1.98, 18.57], [1.98, 0.0, 20.44], [0.0, 1.98, 21.53], [0.0, 0.0, 22.88], [1.98, 1.98, 22.88], [1.98, 0.0, 24.23], [0.0, 1.98, 25.32], [1.98, 0.0, 27.2], [0.0, 1.98, 28.28], [0.0, 3.97, 29.63], [1.98, 1.98, 29.63], [1.98, -0.0, 30.99], [0.0, 1.98, 31.97], [1.98, 3.97, 43.32], [0.0, 1.98, 43.49], [0.0, 1.98, 40.5], [1.98, 3.97, 40.47], [1.98, 3.97, 37.52], [0.0, 1.98, 37.58], [0.0, 1.98, 34.67], [1.98, -0.0, 34.51]], "largest_force_eV_per_A": 0.007}, "notes_on_the_results": {"warnings": ["The Fermi level has reached r²SCAN's own conduction band, whose carriers hold it back, so the barriers are less sure. The edges are read just behind the relaxed atoms.", "TbAs has few states at its Fermi level, which its faces, strain or doping can therefore move, and it's calculated without spin–orbit coupling."]}, "run_times": ["structure search with the learned potential PET-MAD and D3 (32 atoms): 91 s on 16 vCPUs (AMD EPYC).", "r²SCAN+rVV10 potentials and edges of a bulk crystal in our DFT code (6 atoms): 9 s on 16 vCPUs (Intel Xeon).", "HSE06 band edges of a bulk crystal in our DFT code (6 atoms): 6 s on 16 vCPUs (AMD EPYC).", "r²SCAN+rVV10 relaxation of a slab in our DFT code, 3 runs (8 to 32 atoms): 11 to 123 s each on 16 vCPUs (AMD EPYC).", "r²SCAN+rVV10 single point of a slab in our DFT code, 3 runs (8 to 32 atoms): 18 to 175 s each on 16 vCPUs (AMD EPYC)."]}